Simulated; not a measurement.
{"series": "Adsorption of ethyl compounds, EtX, on Si(111), with one H on each top Si atom", "what_changes": "the head group X", "about": "These values are gathered from the members' own records, and the series may have further members that aren't given here. A pair of members is compared in the methods that have both. The methods disagree on it if two put it in opposite orders, each by more than any stated margin, and it's otherwise too close to tell if one is within that margin. Signs are counted likewise. A percentage is null where the mean size is within the margin. Agreement between methods doesn't show that they're right.", "quantities": [{"quantity": "adsorption energy, in eV", "methods_and_checks": ["Plane-wave PAW DFT, with one adsorbate in a periodic slab's cell. A learned potential proposed the poses, r²SCAN+rVV10 relaxed the best, and the other functionals took its lowest structure, which they relaxed again on metals and left as it was elsewhere, so another form may be lower in them. Each value is for the lowest structure found in which the adsorbate stays whole, counted from the clean slab and the free adsorbate, and is negative for binding. A member that reacted in every start, or in effect in its lowest structure, is missing. Reactions weren't searched for and no barrier was calculated, so a member with no remark on a lower product may be only metastable too. Members can also differ in their cell, as each one's coverage shows, and unlike surfaces in their slab's thickness and in how fully they're ended."], "members": [{"member": "C2H6", "note": "0.9 per nm²; no bond to the surface; its class is unchecked against measurements", "r²SCAN+rVV10": -0.14, "rev-vdW-DF2": -0.16, "RPBE-D3": -0.17, "HSE06-D3": -0.2, "ωB97M-V": -0.19}, {"member": "EtNH2", "note": "0.9 per nm²; no bond to the surface; its class is unchecked against measurements", "r²SCAN+rVV10": -0.23, "rev-vdW-DF2": -0.22, "RPBE-D3": -0.23, "HSE06-D3": -0.28, "ωB97M-V": -0.27}, {"member": "EtOH", "note": "0.9 per nm²; no bond to the surface; its class is unchecked against measurements", "r²SCAN+rVV10": -0.22, "rev-vdW-DF2": -0.21, "RPBE-D3": -0.21, "HSE06-D3": -0.24, "ωB97M-V": -0.25}, {"member": "EtSH", "note": "0.9 per nm²; no bond to the surface; its class is unchecked against measurements", "r²SCAN+rVV10": -0.25, "rev-vdW-DF2": -0.26, "RPBE-D3": -0.27, "HSE06-D3": -0.34, "ωB97M-V": -0.31}, {"member": "EtCOOH", "note": "0.9 per nm²; no bond to the surface; its class is unchecked against measurements", "r²SCAN+rVV10": -0.27, "rev-vdW-DF2": -0.26, "RPBE-D3": -0.25, "HSE06-D3": -0.31, "ωB97M-V": -0.31}], "agreement": {"margin": 0.05, "all methods": {"on_each_member's_sign": {"agree": 5, "disagree": 0}, "on_each_pair's_order": {"agree": 3, "disagree": 0, "too_close_to_tell": 7}}, "rev-vdW-DF2 against r²SCAN+rVV10": {"on_each_member's_sign": {"agree": 5, "disagree": 0}, "on_each_pair's_order": {"agree": 3, "disagree": 0, "too_close_to_tell": 7}, "mean_difference": 0.0, "mean_absolute_difference_as_percent_of_the_mean_size": 5.4, "mean_absolute_difference_in_changes_between_members_as_percent_of_their_mean_size": 27.6}, "RPBE-D3 against r²SCAN+rVV10": {"on_each_member's_sign": {"agree": 5, "disagree": 0}, "on_each_pair's_order": {"agree": 3, "disagree": 0, "too_close_to_tell": 7}, "mean_difference": -0.004, "mean_absolute_difference_as_percent_of_the_mean_size": 7.2, "mean_absolute_difference_in_changes_between_members_as_percent_of_their_mean_size": 44.8}, "HSE06-D3 against r²SCAN+rVV10": {"on_each_member's_sign": {"agree": 5, "disagree": 0}, "on_each_pair's_order": {"agree": 3, "disagree": 0, "too_close_to_tell": 7}, "mean_difference": -0.052, "mean_absolute_difference_as_percent_of_the_mean_size": 23.4, "mean_absolute_difference_in_changes_between_members_as_percent_of_their_mean_size": 55.2}, "ωB97M-V against r²SCAN+rVV10": {"on_each_member's_sign": {"agree": 5, "disagree": 0}, "on_each_pair's_order": {"agree": 4, "disagree": 0, "too_close_to_tell": 6}, "mean_difference": -0.044, "mean_absolute_difference_as_percent_of_the_mean_size": 19.8, "mean_absolute_difference_in_changes_between_members_as_percent_of_their_mean_size": 24.1}}}]}